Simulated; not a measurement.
{"formula": "LaMg3Rh8", "space_group": "R3m", "property": "orbital make-up of the electronic states", "method": {"name": "r²SCAN, with Löwdin's projections of the states", "program": "our DFT code", "known_error": "In our tests on 61 crystals, our DFT code and VASP agreed within 0.05 eV on a centre and 1 point on a share nine times in ten, but another choice of orbitals often changes a share by 10 to 60% of itself, and typically moves a centre by 0.1 eV, or by 0.3 for an early metal's d and 0.7 for a metal's p."}, "notes": ["Our DFT code projects the states on free atoms' orbitals, made orthogonal by Löwdin's method, and our own script averages over energy, so counts and shares are approximate.", "A shell's centre is the mean energy of the middle 80% of its filled states, over all its element's atoms, and its marks are the means around their 10% and 90% points. Its count includes its share of the bonds, so a formally empty shell has one too.", "Energies are from the Fermi level, and states are counted down to −12 eV, or −17 for La 5d. A shell may have gaps between its marks, so its centre is a mean and needn't be a level. Weight in a distant band can pull a mark far out, and the centre too.", "Densities of states are of both spins, and are converged to about 5%, except beside narrow peaks and in dips. Those at the Fermi level are averaged over about 0.1 eV, so beside a steep edge they take in its tail.", "The rest of the states lies in shells that aren't named, such as most elements' outer s, or in no orbital, as between the atoms. Most metals' empty p shells aren't projected on, so their neighbours' counts and shares take in part of that weight.", "The d shell of La is wide enough to take in part of the neighbours' states, so its weight in the filled states and at the Fermi level can be too high.", "The f shell of La is empty in the free atom, so its count is mixed in from other states, and its weight in the filled states and at the Fermi level depends much on the projection."], "values": {"filled_shells": {"La 5d": {"electrons_per_atom": 2.4, "centre_eV": -2.53, "lower_mark_eV": -4.5, "upper_mark_eV": -0.8}, "La 4f": {"electrons_per_atom": 0.2, "centre_eV": -1.73, "lower_mark_eV": -3.8, "upper_mark_eV": -0.5}, "Rh 4d": {"electrons_per_atom": 8.4, "centre_eV": -2.42, "lower_mark_eV": -4.5, "upper_mark_eV": -0.5}}, "states_at_the_fermi_level_per_eV_per_atom": 0.83, "mean_states_per_eV_per_atom_in_ranges_from_the_fermi_level": {"−1.5 to 0 eV": 1.37, "−0.3 to 0 eV": 1.04, "0 to 0.3 eV": 0.59, "0 to 1.5 eV": 0.57}, "shares_at_the_fermi_level_percent": {"Rh 4d": 89, "La 5d": 2, "the rest": 9}, "states_at_the_fermi_level_per_eV_per_atom_of_its_element": {"La 5d": 0.19, "La 4f": 0.035, "Rh 4d": 1.1}}, "structure": {"cell": {"a": 5.204, "c": 25.673}, "sites": [["Mg", "3a", 0, 0, 0], ["Mg", "3a", 0, 0, 0.1163], ["Mg", "3a", 0, 0, 0.4829], ["La", "3a", 0, 0, 0.6127], ["Rh", "3a", 0, 0, 0.3008], ["Rh", "3a", 0, 0, 0.8], ["Rh", "9b", 0.165, 0.835, 0.386], ["Rh", "9b", 0.1674, 0.8326, 0.8809]], "relaxed_in": "r²SCAN", "starting_structure": "a guess, made by putting other elements into a known structure and scaling its cell"}, "ground_state": {"method": "r²SCAN", "program": "our DFT code", "energy_above_hull_meV_per_atom": 75, "magnetic_order": "none"}, "notes_on_the_results": {"notes": ["Within 1.5 eV of the Fermi level the density of states, per eV and atom and averaged over about 0.1 eV, is highest (2.36) at −0.65 eV. It stays above half of that from −0.93 to −0.43 eV. Within 1.5 eV of the Fermi level it is lowest (0.44) at +1.10 eV."]}, "run_times": {"this_property": ["Our DFT code, r²SCAN single point with density of states (12 atoms, 8×8×8 k-mesh, 15×15×15 k-mesh for the density of states): 62 s on 16 vCPUs (AMD EPYC)."]}}